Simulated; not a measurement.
{"subject": "a clean grain boundary", "material": "NiSi (MnP type)", "boundary": "(120) twin boundary", "method": "Plane-wave PAW DFT in our DFT code, at 0 K, without vibrations or spin–orbit coupling. The cell is a periodic bicrystal of 128 atoms, with two equivalent boundaries about 13 Å apart. r²SCAN relaxed its atoms (to 0.01 eV/Å, from a shaken start in place of the program's test for saddles) and its third vector, with the other two held at r²SCAN's bulk lattice. The boundary's energy is the bicrystal's excess over the perfect crystal, on the same k-points in the plane. The work of separation is the energy to part one boundary into two faces in the same repeat, so it has no plastic work and no larger reconstruction. The faces are as the cut leaves them, and may keep part of the boundary. r²SCAN relaxed the faces on a coarser mesh, and their energy is on the bicrystal's. The values in PBEsol and RPBE are single points on r²SCAN's structures, scaled evenly to each method's own bulk volume. The bicrystal's mesh has 56 k-points, a Gaussian smearing of 0.15 eV is extrapolated to none, and the smooth cutoff's middle is 480 eV in r²SCAN, 450 eV in PBEsol and 450 eV in RPBE. The search for lower electronic states was on for these energies.", "search": "Potentials only proposed the structures. 3,602 trials, many with annealing, varied the grains' slide and the boundary's number of atoms, in one coincidence cell alone, at the crystal's own composition. Most ran on the learned potential NEP89, and the learned potential PET-MAD ranked the best. The first two searches, which were independent, ended on the same energy. r²SCAN relaxed 5 candidates, and this is the lowest that ended soundly, or the simplest within 0.003 J/m² plus 0.7% of it. The cut is the weakest that the potential found among 110 flat and wavy ones, with the two weakest compared in r²SCAN.", "lab_check": "Our energies of conducting compounds' boundaries have no lab check, as we found no usable measurement.", "our_tests": "These are of samples from all our crystals. Of 62 boundaries searched again, about three times as long and from other seeds, 4 fell by 3 to 5% in energy and no other by over 1%. In 30, grains 1.7 times as thick changed the energy by 1.3% on average (at most 6.5%), and the excess volume by 0.03 Å (10% of its mean). Relaxing 13 again, with no symmetry and the program's own tolerances and test for saddles, left 12 within 0.5%, while one grain of the other transformed. On six, VASP's r²SCAN was within 3% of our DFT code's in the work of separation, and in the energy within 4%, or 0.003 J/m² for a twin of 0.02.", "doubts": ["Its work of separation is an upper bound, as a larger repeat or a further search may find a weaker cut."], "geometry": {"relation": "The upper grain is the lower one turned by 180° about the boundary's normal.", "disorientation_deg": 36, "lower_grain's_directions": {"x": "[001]", "y": "[2-10]"}, "r²SCAN_lattice_constants_A": [5.111, 3.345, 5.569], "space_group": "Pnma", "in_series": ["twins by 180° about the boundary's normal"]}, "boundary_energy_J_m2": {"r²SCAN": 1.195, "PBEsol": 1.156, "RPBE": 1.032}, "work_of_separation_J_m2": {"r²SCAN": 3.0, "PBEsol": 3.33, "RPBE": 2.37}, "agreement": "The methods agree on the sign of the boundary's energy, and span 14% of r²SCAN's value. The methods agree on the sign of the work of separation, and span 32% of r²SCAN's value.", "r²SCAN_form": {"about": "A bond joins unlike atoms within 2.94 Å, so any between like atoms go uncounted. An atom is disturbed if its nearest shells, of twelve or more atoms, lie, as a root mean square, over a tenth of the shortest bond from their places in either grain. A hole's radius is the distance from its middle to the nearest nucleus. Counts are for one boundary.", "excess_volume_A3_per_A2": 0.03, "repeat_in_coincidence_cells": 1, "repeat's_area_A2": 59.9, "the_boundary's_plane_is": "no mirror or glide plane", "disturbed_atoms_per_nm2": 45.1, "net_bonds_missing_per_nm2": 6.7, "bonds_cut_in_separation_per_nm2": 26.7, "shortest_distances_A": {"bicrystal": {"Ni–Ni": 2.35, "Ni–Si": 2.22, "Si–Si": 2.5}, "bulk": {"Ni–Ni": 2.64, "Ni–Si": 2.26, "Si–Si": 2.65}}, "roomiest_hole's_radius_A": {"bicrystal": 2.08, "bulk": 1.93}}, "r²SCAN_sites": {"about": "The 12 most disturbed of the boundary's unlike sites, and then the bulk's.", "columns": ["element", "height_over_the_boundary_A", "in_each_repeat", "bonds", "shortest_bond_A", "mean_bond_A", "voronoi_volume_A3", "bader_charge_e"], "rows": [["Si", 0.29, 1, 4, 2.24, 2.33, 13.1, 0.29], ["Si", -0.12, 1, 6, 2.26, 2.34, 12.0, 0.55], ["Ni", -0.19, 1, 4, 2.22, 2.23, 11.6, -0.55], ["Ni", 0.68, 1, 5, 2.22, 2.38, 11.7, -0.51], ["Si", -0.76, 1, 6, 2.22, 2.48, 12.8, 0.42], ["Ni", -0.17, 1, 7, 2.34, 2.39, 12.1, -0.52], ["Ni", -0.95, 1, 5, 2.23, 2.36, 11.4, -0.53], ["Si", -0.3, 1, 5, 2.24, 2.3, 13.3, 0.53], ["Ni", 1.09, 1, 6, 2.25, 2.36, 12.0, -0.47], ["Si", 1.31, 1, 5, 2.33, 2.34, 12.8, 0.45], ["Ni", 2.14, 1, 5, 2.22, 2.25, 11.2, -0.69], ["Ni", -1.43, 1, 6, 2.25, 2.33, 11.2, -0.56], ["Ni", "bulk", null, 6, 2.26, 2.34, 11.5, -0.53], ["Si", "bulk", null, 6, 2.26, 2.34, 12.3, 0.53]]}, "r²SCAN_other_forms": [{"repeat_in_coincidence_cells": 1, "boundary_energy_J_m2": 1.247, "excess_volume_A3_per_A2": 0.06}, {"repeat_in_coincidence_cells": 1, "boundary_energy_J_m2": 1.31, "excess_volume_A3_per_A2": -0.04}], "r²SCAN_structure": {"about": "The relaxed bicrystal, in Cartesian Å. One boundary lies at z = 12.75, and the other at about 0.", "cell": [[5.569, 0.0, 0.0], [0.0, 10.755, 0.0], [0.0, 0.0, 25.492]], "atoms": ["Si 0.30 2.20 0.29", "Ni 3.29 0.40 0.68", "Si 2.89 7.48 0.78", "Ni 0.75 8.26 1.01", "Ni 3.90 3.05 1.09", "Si 1.78 4.00 1.31", "Si 4.89 9.98 1.69", "Ni 3.51 5.50 1.86", "Si 0.17 6.18 1.93", "Ni 1.39 10.70 2.14", "Si 2.80 1.67 2.48", "Ni 4.22 7.86 2.60", "Ni 0.60 2.48 2.61", "Si 2.02 8.66 2.91", "Si 4.67 4.05 3.14", "Ni 1.34 4.87 3.43", "Ni 3.49 10.35 3.49", "Si 0.04 0.48 3.82", "Si 2.90 6.45 3.91", "Ni 0.69 7.26 4.17", "Ni 4.10 2.04 4.34", "Si 1.88 2.86 4.55", "Si 4.76 8.87 4.68", "Ni 1.36 9.74 4.98", "Ni 3.45 4.43 5.07", "Si 0.08 5.25 5.30", "Si 2.84 0.60 5.59", "Ni 4.14 6.85 5.80", "Ni 0.66 1.44 5.90", "Si 1.94 7.67 6.03", "Si 4.71 3.04 6.40", "Ni 3.45 9.28 6.55", "Ni 1.34 3.85 6.65", "Si 0.06 10.12 6.86", "Si 2.88 5.44 7.14", "Ni 0.67 6.26 7.36", "Ni 4.14 0.97 7.47", "Si 1.95 1.84 7.78", "Si 4.68 7.84 7.88", "Ni 1.34 8.67 8.08", "Ni 3.47 3.43 8.28", "Si 0.11 4.26 8.56", "Si 2.83 10.25 8.63", "Ni 0.70 0.36 8.97", "Ni 4.12 5.84 9.02", "Si 1.89 6.66 9.26", "Si 4.77 2.03 9.57", "Ni 3.40 8.22 9.78", "Ni 1.39 2.84 9.89", "Si 0.04 9.03 9.93", "Ni 4.17 10.71 10.36", "Si 2.93 4.48 10.45", "Ni 0.67 5.27 10.61", "Si 2.11 0.72 10.78", "Si 4.59 6.78 11.19", "Ni 1.17 7.68 11.32", "Ni 3.50 2.42 11.46", "Si 0.01 3.38 11.69", "Ni 0.59 10.21 11.80", "Si 3.01 8.83 11.99", "Si 1.88 5.83 12.45", "Ni 1.32 1.82 12.56", "Ni 4.05 4.93 12.58", "Si 4.28 0.40 12.63", "Si 5.27 8.56 13.03", "Ni 2.28 10.35 13.43", "Si 2.68 3.28 13.52", "Ni 4.82 2.50 13.76", "Ni 1.67 7.70 13.84", "Si 3.79 6.76 14.05", "Si 0.68 0.78 14.44", "Ni 2.06 5.26 14.61", "Si 5.40 4.57 14.67", "Ni 4.18 0.06 14.89", "Si 2.77 9.08 15.22", "Ni 1.35 2.89 15.34", "Ni 4.97 8.27 15.36", "Si 3.55 2.09 15.66", "Si 0.90 6.71 15.89", "Ni 4.23 5.88 16.18", "Ni 2.08 0.41 16.23", "Si 5.53 10.27 16.57", "Si 2.67 4.31 16.65", "Ni 4.87 3.50 16.91", "Ni 1.47 8.71 17.09", "Si 3.69 7.89 17.29", "Si 0.81 1.88 17.43", "Ni 4.20 1.01 17.72", "Ni 2.12 6.32 17.82", "Si 5.49 5.51 18.05", "Si 2.73 10.16 18.33", "Ni 1.43 3.90 18.54", "Ni 4.91 9.32 18.64", "Si 3.63 3.08 18.78", "Si 0.85 7.72 19.15", "Ni 2.12 1.47 19.30", "Ni 4.23 6.91 19.40", "Si 5.51 0.63 19.60", "Si 2.69 5.31 19.88", "Ni 4.90 4.49 20.10", "Ni 1.43 9.78 20.22", "Si 3.61 8.91 20.52", "Si 0.89 2.91 20.62", "Ni 4.23 2.08 20.82", "Ni 2.10 7.32 21.03", "Si 5.46 6.50 21.30", "Si 2.74 0.51 21.38", "Ni 4.87 10.39 21.72", "Ni 1.44 4.92 21.77", "Si 3.68 4.10 22.01", "Si 0.80 8.73 22.31", "Ni 2.17 2.53 22.53", "Ni 4.18 7.92 22.64", "Si 5.53 1.72 22.67", "Ni 1.39 0.04 23.11", "Si 2.64 6.28 23.20", "Ni 4.90 5.48 23.35", "Si 3.46 10.04 23.53", "Si 0.98 3.98 23.94", "Ni 4.39 3.08 24.06", "Ni 2.07 8.33 24.21", "Si 5.56 7.38 24.44", "Ni 4.98 0.55 24.54", "Si 2.55 1.93 24.73", "Si 3.69 4.93 25.19", "Ni 4.25 8.94 25.30", "Ni 1.52 5.83 25.32", "Si 1.29 10.35 25.38"]}, "run_times": ["search for the boundary's low forms, on the learned potential NEP89 (in LAMMPS) and the learned potential PET-MAD, 4 runs: 1,492 to 1,827 s each on 16 vCPUs (AMD EPYC).", "r²SCAN relaxation of the bulk, in our DFT code (8 atoms): 140 s on 16 vCPUs (AMD EPYC).", "r²SCAN relaxation of one form of the boundary, with single points of it and of the perfect crystal, in our DFT code, 5 runs (128 atoms): 337 to 576 s each on 16 vCPUs (AMD EPYC).", "r²SCAN single points of the bicrystal and the perfect crystal, in our DFT code, 3 runs (128 atoms): 436 to 1,019 s each on 32 vCPUs (AMD EPYC).", "search for the weakest cut, on the learned potential PET-MAD (128 atoms): 113 s on 16 vCPUs (AMD EPYC).", "r²SCAN relaxation and single point of the cleaved cell, in our DFT code, 2 runs (128 atoms): 696 to 947 s each on 32 vCPUs (AMD EPYC).", "PBEsol relaxation of the bulk, in our DFT code (8 atoms): 64 s on 16 vCPUs (AMD EPYC).", "PBEsol single points of the bicrystal and the perfect crystal, in our DFT code (128 atoms): 488 s on 16 vCPUs (AMD EPYC).", "PBEsol single point of the cleaved cell, in our DFT code (128 atoms): 285 s on 32 vCPUs (AMD EPYC).", "RPBE relaxation of the bulk, in our DFT code (8 atoms): 64 s on 16 vCPUs (AMD EPYC).", "RPBE single points of the bicrystal and the perfect crystal, in our DFT code (128 atoms): 809 s on 16 vCPUs (AMD EPYC).", "RPBE single point of the cleaved cell, in our DFT code (128 atoms): 373 s on 32 vCPUs (AMD EPYC)."]}